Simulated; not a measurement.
{"reaction": "SiCl3(CH2CH2CH3) + B(OH)(OSiH3)2 → SiCl2(CH2CH2CH3)(OB(OSiH3)2) + HCl", "site": "B(OH)(OSiH3)2 stands for boron's hydroxyl. The surface is silica.", "what": "Exchange. It breaks Si–Cl and H–O, and makes Si–O and H–Cl.", "about": "In area-selective deposition, unwanted growth often starts at a few sites or flaws of the surface that should stay bare. This is one first reaction at such a site, of a precursor, a fragment of one, an inhibitor, a co-reactant or a by-product. The second reactant is a small molecule that stands for one site of a surface, and its other groups only cap the bonds that would go on into the solid. It's free in the gas, so it lacks the solid's stiffness, crowding and neighbouring sites, and a cap that bends round and binds can set a value or a trend. Each molecule is taken as a monomer, though some dimerise, as many of Al's do. The entropies and rates are those of two free molecules, so they don't give a chance of sticking to a surface. The reaction was listed by rule, so the same pair may react faster in another way, and its molecules may never have been made. A complex may be held by a cap, and needn't be the lowest. Formulas show which atoms were joined at the start, and no multiple bonds.", "method": {"program": "PySCF 2.15.1, in Gaussian basis sets with density fitting. Elements beyond Kr have scalar-relativistic core potentials, and lighter ones no relativity.", "search": "The learned potential OrbMol-v2 searched each molecule's shapes, conformers and spins. It sought the path from random guesses with the bonds half made, and by drawing the free molecules together, and followed each saddle down on both sides. Isomers of one complex are taken to interconvert freely.", "structures": "The lowest few forms of each molecule and the lowest path's saddles were relaxed in ωB97X-D3(BJ), in def2-TZVP with def2-SVP on C and H. So were that path's intermediates, and the reactants' complex and the deepest one where the potential binds them by over 34 kJ/mol, in one whole spin. That functional also gave the harmonic vibrations (by finite differences), the dipoles, the Mayer bond orders and the Hirshfeld charges, whose free atoms are spherical, spin-restricted Hartree–Fock ones.", "energies": "Single points on those structures in def2-TZVPD, with no counterpoise correction. ωB97M-V is the main method, and each molecule has the spin that is lowest in it. Open shells are unrestricted, and so is a singlet saddle, pair's complex or molecule with a partly filled d shell, where ωB97X-D3(BJ) finds that lower. Those states were tested for stability only in that functional, from which the others start. The d⁰ molecules of Cr, Ru and Os were tested too, unless a doubt says otherwise, but are taken as open shells only where all four functionals prefer that by 8 kJ/mol or more, since exact exchange favours it. Other singlet molecules are restricted and untested. r²SCAN has no exact exchange, and usually puts barriers too low. Spin–orbit coupling is left out, but for the levels of free O, OH and halogen atoms, which are from separate first-order PBE0 runs in our DFT code.", "thermal_terms": "Ideal gases at 1 bar, of rigid rotors with unscaled harmonic vibrations, each in one conformer. The entropy of modes under about 100 cm⁻¹ is damped by Grimme's formula. All the methods share these terms.", "rates": "Transition-state theory from the free reactants over each saddle, with Eckart's tunnelling. That is in series with their meeting, as hard spheres 5 Å across, and with the products' parting, by detailed balance with such a meeting (or for a single product, with its falling apart at kT/h). They're forward rates, in the limit of high pressure, with any complex in a steady state. An error of 10 kJ/mol changes one eightfold at 300 °C. The shared entropies' error can be tenfold too, and isn't in the spread."}, "known_errors": ["Against measurements on small molecules, ωB97M-V missed three of our five marks. Its reaction enthalpies are off by 7 kJ/mol on average (8%) in 27 cases with no transition metal, which passed, and by 20 (24%) in 14 with one, which missed. Its 16 rates of abstraction are off threefold on average, which passed. Its 12 other rates are off twentyfold, and their changes between like cases by 106%, which missed. The worst are its only two of transition metals: Ti(NMe2)4 with NH3 is ten million times too slow, for no known reason, and Fe(CO)4 with H2, which changes spin, 20,000 times too fast. Its 20 activation energies are off by 7 kJ/mol (42%), which missed. In that order CCSD(T), which lacks that Ti case, is off by 6%, 16%, elevenfold, eightfold and 21%. Four more cases have no calculated rate. Nearly all the rates are of silanes and germanes, and none is of Mo, W, Ru, Rh or Ir, nor of an exchange between centres, a silylation, an addition to an oxo or a transfer of O.", "In 47 random cases with a rate, most of them small, a separate search from other random starts gave one over ten times higher in 1 (2%), by 300,000 times, and over ten times lower in 2.", "DFT refines only the potential's lowest saddle for a stage, unless that fails. ", "No site's model was checked against a measurement on a surface. So a small difference between two sites may be chance."], "molecules": {"SiCl3(CH2CH2CH3)": {"spin": "singlet", "reacting_bonds": ["Si–Cl 2.04 Å, order 1.20"], "charges_e": ["Si +0.36"], "dipole_D": 2.25, "symmetry_number": 1}, "B(OH)(OSiH3)2": {"spin": "singlet", "reacting_bonds": ["H–O 0.96 Å, order 0.91"], "dipole_D": 0.68, "symmetry_number": 1}, "SiCl2(CH2CH2CH3)(OB(OSiH3)2)": {"spin": "singlet", "reacting_bonds": ["Si–O 1.63 Å, order 1.15"], "charges_e": ["Si +0.44"], "dipole_D": 2.03, "symmetry_number": 1}, "HCl": {"spin": "singlet", "reacting_bonds": ["H–Cl 1.28 Å, order 0.99"], "dipole_D": 1.26, "symmetry_number": 1}}, "reaction_enthalpy_at_298_K_kJ_mol": {"ωB97M-V": -19.4, "PW6B95-D3(BJ)": -17.8, "PBE0-D3(BJ)": -12.8, "r²SCAN-D4": -17.2, "range": "6.6 kJ/mol, 39% of their mean size", "signs": "agree"}, "of_which_zero_point_kJ_mol": -10.6, "reaction_entropy_at_298_K_J_mol_K": -38.4, "ωB97M-V_reaction_free_energy_at_1_bar_kJ_mol": {"100 °C": -4.3, "200 °C": 0.6, "300 °C": 5.6, "400 °C": 10.7}, "paths": [{"whole_spin": "singlet", "tries": 224, "path": "The lowest found. A lower one may exist.", "stages": [{"saddle_between": "the reactants' complex and the products' complex, by descents on the potential, whose saddle is like this one", "imaginary_mode_cm-1": "170i", "enthalpy_over_the_free_reactants_at_298_K_kJ_mol": {"ωB97M-V": 90.7, "PW6B95-D3(BJ)": 89.1, "PBE0-D3(BJ)": 89.1, "r²SCAN-D4": 88.9, "range": "1.8 kJ/mol, 2% of their mean size", "signs": "agree"}, "of_which_zero_point_kJ_mol": -1.1, "entropy_at_298_K_J_mol_K": -195.9, "parting": ["Si–Cl 2.53 Å, order 0.54", "H–O 1.05 Å, order 0.64"], "forming": ["Si–O 1.78 Å, order 0.83", "H–Cl 1.78 Å, order 0.32"], "charge_on_the_first_reactants_atoms_e": -0.16, "structure_Å": "C 0.00 0.00 0.00; H -0.06 0.18 -1.08; H 0.72 -0.82 0.16; H -0.99 -0.34 0.34; C 0.44 1.26 0.75; H 1.42 1.59 0.37; H -0.28 2.07 0.55; C 0.54 1.03 2.27; H 1.29 0.26 2.49; H -0.43 0.71 2.67; Si 0.99 2.60 3.15; Cl 3.41 2.14 2.52; Cl 1.59 2.63 5.09; Cl -0.91 3.47 3.42; O 1.58 3.97 2.17; H 2.57 3.65 2.10; B 1.17 4.98 1.25; O 2.21 5.68 0.75; Si 2.17 6.89 -0.40; H 3.57 7.32 -0.61; H 1.59 6.36 -1.65; H 1.34 8.01 0.11; O -0.09 5.18 0.90; Si -1.74 5.06 0.74; H -2.40 5.67 1.91; H -2.07 5.83 -0.49; H -2.13 3.65 0.54"}]}], "rates": {"°C": [100, 200, 300, 400], "log10_rate_constant_cm3_per_molecule_and_s": {"ωB97M-V": [-29.4, -26.7, -24.9, -23.6], "PW6B95-D3(BJ)": [-29.2, -26.5, -24.7, -23.5], "PBE0-D3(BJ)": [-29.2, -26.5, -24.7, -23.5], "r²SCAN-D4": [-29.2, -26.5, -24.7, -23.4], "range": [0.2, 0.2, 0.2, 0.2]}, "ωB97M-V_log10_chance_per_collision": [-19.9, -17.1, -15.4, -14.1], "ωB97M-V_limited_at_300_°C_by": "a saddle", "ωB97M-V_tunnelling_factor_at_the_highest_saddle": [1.0, 1.0, 1.0, 1.0]}, "doubts": ["Some of these results are doubtful; see the notes after them."], "notes_on_the_results": {"doubts": ["On the potential the singlet saddle's descent towards the reactants stops in a strained form, about 86 kJ/mol over them. The way between the two wasn't sought, so the barrier may be higher."]}, "run_times": ["search over shapes, conformers and spins, with the learned potential OrbMol-v2, 3 runs (2 to 14 atoms): 10 to 47 s each on 4 vCPUs (AMD EPYC).", "ωB97X-D3(BJ) relaxations and vibrations, and single points in four functionals, in PySCF, 2 runs (13 to 14 atoms): 347 to 528 s each on 8 vCPUs (AMD EPYC).", "search over shapes, conformers and spins, with the learned potential OrbMol-v2 (25 atoms): 245 s on 16 vCPUs (AMD EPYC).", "ωB97X-D3(BJ) relaxations and vibrations, and single points in four functionals, in PySCF (25 atoms): 3,492 s on 16 vCPUs (AMD EPYC).", "ωB97X-D3(BJ) relaxations and vibrations, and single points in four functionals, in PySCF (2 atoms): 8 s on 4 vCPUs (AMD EPYC).", "search for a reaction's path, with the learned potential OrbMol-v2, 2 runs (27 atoms): 1,137 to 1,415 s each on 16 vCPUs (AMD EPYC).", "ωB97X-D3(BJ) saddle search and vibrations, and single points in four functionals, in PySCF (27 atoms): 2,730 s on 32 vCPUs (AMD EPYC)."]}